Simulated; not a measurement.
{"material": "R-3c Ti₂O₃(11-20) on R-3m KLuS₂(10-11)", "family": "metals on semiconductors and insulators", "design": {"substrate": "KLuS2", "film": "Ti2O3", "fit": 1}, "method": "One abrupt interface between two stoichiometric slabs in vacuum, at 0 K, with the film strained to the substrate. Indices are on the axes of each space group's standard setting. Each crystal was relaxed beforehand in r²SCAN+rVV10 in VASP. The learned potential PET-MAD ranked its faces and endings, and with D3 chose the arrangement, and but for magnetic metals and some other magnets set the film's thinning and inner displacements and each slab's far face, which DFT holds as they are. r²SCAN+rVV10 in our DFT code (PAW, 480 eV, dipole correction) relaxed up to 6 Å on each side of the interface, and the same atoms of each slab alone, for up to three pairs of endings. The values are those of the pair with the highest work of separation less the cost of its two cuts, which is the potential's less what the bare slabs gain in DFT. Band edges are those of the unstrained bulk crystals in HSE06, plus any spin–orbit shift from r²SCAN in VASP, lined up by the atoms' potentials in each slab's middle, and followed to the interface along any field there.", "check_against_measurements": {"summary": "The barriers were compared with published measurements on 249 pairs, whatever face was measured and with a pair's two barriers related by its measured gap, and were 0.45 eV off for electrons and 0.53 for holes (root mean square), with the largest misses on wide gaps. Their differences between two substrates under one metal beat predicting none, though for electrons only narrowly without the gaps of over 5 eV, but those between two metals on one substrate didn't: they were 0.44 eV off against 0.38, though 70% of those measured at 0.2 eV or more had the right sign. The works were compared with those of 62 pairs, mostly from liquid drops on ceramics or glass and then raised by 28% (the median by which the solid metals' calculated surface energies exceed their liquids' measured surface tensions), and were 0.76 J/m² too high on average, most of all on nitrides, SiC and diamond, and their differences were worse than predicting none (1.04 against 0.54 J/m²). The dipole is unchecked. Where two metals' barriers were calculated to differ by 0.65 eV or more, the measured difference was typically a third of that, so a ranking of metals is the calculation's, and may not hold in real contacts. The 25 electron barriers that were calculated at 0.6 eV or less, with 1.5 eV or more for holes, were 0.5 eV too low on average. About a fifth of the library was added after this comparison: most of its magnets, ordered alloys and semimetals, every crystal of over 24 atoms, and those with Pr, Nd or a noble gas. Eleven electron barriers with those metals, seven of them Cr's, were then 0.77 eV off, or 0.43 without Cr on BN, which was 2.2 eV too low. Three more were stopped unfinished.", "properties": {"electron barrier": {"bar": "missed, with an error in a change of substrate of 0.63 eV, against a bar of 0.40 and 1.31 for predicting no change", "least_change_taken_as_resolved": "0.65 eV"}, "hole barrier": {"bar": "missed, with an error in a change of substrate of 0.80 eV, against a bar of 0.40 and 1.71 for predicting no change", "least_change_taken_as_resolved": "0.8 eV"}}, "failed": {"a barrier's change between two metals on one substrate": "an error of 0.44 eV, against a bar of 0.40 and 0.38 for predicting no change", "work of separation": "an error in a change of 1.04 J/m², against a bar of 0.45 and 0.54 for predicting no change"}}, "known_limit": "Against measurements of liquid metals on crystals with a gap, this method's works of separation did worse than predicting no change. They are those of ideal, clean faces, and can be many times the measured ones, above all on diamond, SiC and nitrides. Where our DFT code holds a lanthanide's 4f shell in the core, it uses pslibrary's PAW files with an added f projector. That projector was set by agreement with VASP, so a repeat in VASP isn't wholly independent.", "warnings": ["The 4f electrons of Lu are held in the core, as for a trivalent atom, by pslibrary's PAW files with an added f projector that was set by agreement with VASP.", "Nothing tests how far the two crystals would react in time, or whether this interface could be grown. Other faces, endings or oxygen contents can give very different values."], "caution": "Some of these results are doubtful; see the notes after them.", "substrate": {"formula": "KLuS2", "space_group": "R-3m", "lattice_lengths_A": [3.928, 3.928, 21.756], "face": "(10-11)", "cells_in_the_ending": 2, "outer_planes_before_relaxing": "K, S₂ at 0.8 Å, Lu₂ at 1.7 Å, S₂ at 2.6 Å", "on_the_relaxed_bare_face": "each element's outermost atom lies at a depth of 0.0 Å for K, 0.9 Å for S and 2.0 Å for Lu", "hse06_gap_eV": 3.28, "r2scan_rvv10_gap_without_spin_orbit_coupling_eV": 2.74, "spin_orbit_coupling_included": true, "bare_ionisation_energy_eV": 4.97, "bare_electron_affinity_eV": 1.68}, "film": {"formula": "Ti2O3", "space_group": "R-3c", "lattice_lengths_A": [5.09, 5.09, 13.769], "face": "(11-20)", "cells_in_the_ending": 1, "outer_planes_before_relaxing": "O₃, Ti₄ at 0.9 Å, O₃ at 1.8 Å, O₃ at 2.6 Å", "on_the_relaxed_bare_face": "each element's outermost atom lies at a depth of 0.0 Å for O and 0.8 Å for Ti", "note": "The lattice lengths are the unstrained crystal's, and the bare levels the strained film's.", "bare_work_function_eV": 3.97}, "fit": "3 cells of Ti₂O₃(11-20) on 4 of KLuS₂(10-11), with [1-102] along [2-31-1], in 115.3 Å² and 246 atoms; the film is strained by −1.1% and −3.9% in the plane and +2.8% along its normal", "values": {"electron_barrier_eV": 1.03, "hole_barrier_eV": 2.25, "work_of_separation_J_per_m2": 0.88, "shortest_distance_across_A": 2.08, "interface_dipole_eV": 1.25}, "standard_errors": {}, "definitions": {"electron_barrier_eV": "The substrate's conduction edge less the Fermi level.", "hole_barrier_eV": "The Fermi level less the substrate's valence edge.", "work_of_separation_J_per_m2": "The energy to part the interface into two relaxed slabs, with the film still strained.", "shortest_distance_across_A": "The shortest distance between an atom of the substrate and one of the film.", "interface_dipole_eV": "How far joining raises the film's levels against the substrate's, from where a common vacuum level puts them."}, "search": ["the learned potential PET-MAD, with D3's dispersion, relaxed 32 placings, and has a work of separation of 1.09 J/m² for this one", "KLuS₂(10-11) is made neutral by a partly filled outer plane, and ends, before relaxing and in 2 cells of its face, in K, S₂ at 0.8 Å, Lu₂ at 1.7 Å, S₂ at 2.6 Å", "Ti₂O₃ ends, before relaxing and in one cell of its face, in O₃, Ti₄ at 0.9 Å, O₃ at 1.8 Å, O₃ at 2.6 Å"], "other_endings": [], "bonding": "shortest distance across 2.08 Å (O–Lu, the film's atom first); contacts within 1.17 times their covalent radii and 0.7 Å of both atoms' shortest: O–Lu 4.3 per nm² at 2.08–2.81 Å, Ti–S 6.9 per nm² at 2.46–2.72 Å, O–K 5.2 per nm² at 2.51–3.09 Å, Ti–K 1.7 per nm² at 2.79–3.05 Å", "structure": {"cell_A": [[-5.892, -7.34, 0.0], [9.82, -7.34, 0.0], [0.0, 0.0, 48.0]], "symbols": "K S S Lu Lu S S K K S S Lu Lu S S K K S S Lu Lu S S K K S S Lu Lu S S K K S S Lu Lu S S K K S S Lu Lu S S K K S S Lu Lu S S K K S S Lu Lu S S K K S S Lu Lu S S K K S S Lu Lu S S K K S S Lu Lu S S K K S S Lu Lu S S K O O O Ti Ti Ti Ti O O O O O O Ti Ti Ti Ti O O O O O O Ti Ti Ti Ti O O O O O O Ti Ti Ti Ti O O O O O O Ti Ti Ti Ti O O O O O O Ti Ti Ti Ti O O O O O O Ti Ti Ti Ti O O O O O O Ti Ti Ti Ti O O O O O O Ti Ti Ti Ti O O O O O O Ti Ti Ti Ti O O O O O O Ti Ti Ti Ti O O O O O O Ti Ti Ti Ti O O O O O O Ti Ti Ti Ti O O O O O O Ti Ti Ti Ti O O O O O O Ti Ti Ti Ti O O O", "substrate_atoms": 96, "positions_from_the_learned_potential_A": [[5.87, -10.29, 7.38], [7.83, -8.13, 8.25], [3.95, -8.05, 8.2], [3.91, -14.16, 9.28], [-1.95, -6.76, 9.32], [-3.94, -4.99, 9.98], [0.01, -5.05, 10.02], [-1.92, -2.72, 10.72], [3.89, -10.04, 10.7], [0.01, -0.38, 11.7], [5.88, -7.72, 11.71], [-3.93, -6.02, 12.51], [0.0, -6.03, 12.51], [-1.96, -4.43, 13.41], [3.93, -11.77, 13.41], [0.0, -2.1, 14.19], [5.89, -9.44, 14.19], [-3.93, -7.12, 14.98], [0.0, -7.12, 14.98], [-1.96, -5.51, 15.87], [3.93, -12.85, 15.87], [0.0, -3.9, 16.77], [5.89, -11.24, 16.77], [3.93, -8.92, 17.56], [7.86, -8.92, 17.56], [-1.96, -6.59, 18.34], [3.93, -13.93, 18.34], [0.0, -4.98, 19.24], [-3.93, -4.98, 19.24], [3.93, -10.72, 20.13], [-1.96, -3.38, 20.13], [5.89, -8.39, 20.92], [0.0, -1.05, 20.92], [0.0, -6.07, 21.7], [-3.93, -6.07, 21.7], [3.94, -11.82, 22.6], [-1.96, -4.42, 22.57], [5.9, -10.2, 23.69], [-0.03, -2.91, 23.56], [7.92, -8.0, 24.73], [3.93, -7.94, 23.94], [3.96, -12.94, 25.06], [-1.98, -5.61, 24.91], [5.91, -11.55, 26.11], [0.0, -4.25, 26.06], [-1.87, -2.54, 27.5], [3.9, -10.08, 27.59], [-1.77, -7.44, 27.09], [3.9, -2.95, 7.38], [-0.03, -8.13, 8.25], [-3.9, -8.05, 8.2], [1.95, -6.82, 9.28], [5.91, -6.76, 9.32], [3.91, -4.99, 9.98], [1.98, -12.39, 10.02], [0.04, -10.06, 10.72], [1.92, -2.7, 10.7], [1.97, -7.72, 11.7], [-1.97, -7.72, 11.71], [3.93, -6.02, 12.51], [7.86, -6.03, 12.51], [5.89, -4.43, 13.41], [1.96, -4.43, 13.41], [1.96, -9.44, 14.19], [-1.96, -9.44, 14.19], [3.93, -7.12, 14.98], [7.86, -7.12, 14.98], [5.89, -5.51, 15.87], [1.96, -5.51, 15.87], [1.96, -11.24, 16.77], [3.93, -3.9, 16.77], [1.96, -1.58, 17.56], [0.0, -8.92, 17.56], [5.89, -6.59, 18.34], [1.96, -6.59, 18.34], [1.96, -12.32, 19.24], [3.93, -4.98, 19.24], [1.96, -3.38, 20.13], [0.0, -10.72, 20.13], [-1.96, -8.39, 20.92], [1.96, -8.39, 20.92], [7.86, -6.07, 21.7], [3.93, -6.07, 21.7], [1.95, -4.46, 22.62], [5.89, -4.47, 22.57], [-1.97, -10.21, 23.55], [1.99, -10.22, 23.51], [0.07, -7.91, 24.19], [-4.01, -7.89, 24.17], [2.03, -5.69, 25.13], [5.84, -5.64, 24.96], [3.97, -3.97, 26.04], [1.91, -11.5, 25.92], [0.08, -9.74, 26.69], [1.73, -2.43, 26.51], [4.11, -7.25, 26.84], [-0.71, -8.89, 40.62], [2.97, -6.37, 40.4], [1.52, -4.06, 40.41], [0.7, -9.64, 39.71], [3.26, -4.56, 39.54], [3.13, -8.13, 39.71], [1.23, -5.88, 39.55], [1.21, -7.75, 38.88], [2.62, -10.02, 38.88], [-0.37, -5.22, 38.62], [2.24, -5.22, 38.01], [0.05, -10.04, 37.9], [3.78, -7.73, 37.9], [3.84, -5.93, 36.99], [0.38, -8.18, 37.09], [0.65, -4.5, 36.99], [3.45, -9.59, 37.09], [4.05, -4.03, 36.23], [0.43, -6.39, 36.23], [1.92, -8.89, 36.05], [-0.7, -8.89, 35.47], [3.01, -6.38, 35.26], [1.47, -4.04, 35.26], [0.85, -9.57, 34.42], [3.3, -4.52, 34.45], [2.97, -8.19, 34.42], [1.18, -5.9, 34.46], [1.15, -7.71, 33.67], [2.71, -10.06, 33.67], [-0.37, -5.21, 33.41], [2.24, -5.21, 32.82], [0.17, -10.1, 32.68], [3.75, -7.73, 32.66], [3.75, -5.96, 31.76], [0.4, -8.17, 31.91], [0.69, -4.48, 31.78], [3.48, -9.62, 31.9], [4.08, -4.08, 31.11], [0.42, -6.36, 31.02], [1.89, -8.91, 30.92], [-0.68, -8.86, 30.35], [2.95, -6.45, 29.99], [1.48, -4.05, 29.96], [0.6, -9.59, 29.05], [3.37, -4.49, 29.35], [2.89, -8.48, 29.38], [1.07, -6.0, 29.2], [1.26, -7.76, 28.5], [1.53, -12.43, 27.76], [4.57, -5.09, 28.05], [4.53, -8.89, 40.62], [8.21, -6.37, 40.4], [0.86, -11.4, 40.41], [5.94, -9.64, 39.71], [2.6, -11.9, 39.54], [8.37, -8.13, 39.71], [6.47, -5.88, 39.55], [6.45, -7.75, 38.88], [-1.97, -2.68, 38.88], [4.86, -5.22, 38.62], [1.59, -12.56, 38.01], [5.29, -10.04, 37.9], [9.01, -7.73, 37.9], [3.18, -13.27, 36.99], [5.61, -8.18, 37.09], [5.89, -4.5, 36.99], [-1.13, -2.25, 37.09], [3.4, -11.37, 36.23], [5.67, -6.39, 36.23], [7.15, -8.89, 36.05], [4.53, -8.89, 35.47], [8.25, -6.38, 35.26], [0.82, -11.38, 35.26], [6.09, -9.57, 34.42], [2.64, -11.86, 34.45], [8.21, -8.19, 34.42], [6.42, -5.9, 34.46], [6.36, -7.72, 33.63], [-1.91, -2.71, 33.61], [4.86, -5.23, 33.4], [1.59, -12.56, 32.83], [5.35, -10.05, 32.64], [8.92, -7.71, 32.62], [3.09, -13.26, 31.77], [5.6, -8.14, 31.85], [5.95, -4.52, 31.79], [-1.12, -2.27, 31.79], [3.44, -11.4, 31.01], [5.58, -6.34, 30.95], [7.12, -8.86, 30.77], [4.54, -8.89, 30.34], [8.05, -6.27, 30.05], [0.77, -11.32, 29.96], [6.04, -9.56, 29.13], [2.71, -11.71, 29.17], [8.13, -8.13, 29.29], [6.25, -5.85, 29.02], [6.2, -7.64, 28.52], [-3.11, -5.28, 27.77], [4.06, -12.87, 28.43], [-0.05, -1.55, 40.62], [-2.26, -6.37, 40.4], [6.1, -11.4, 40.41], [1.36, -2.3, 39.71], [-1.98, -4.56, 39.54], [-2.11, -8.13, 39.71], [-4.01, -5.88, 39.55], [-4.02, -7.75, 38.88], [3.27, -2.68, 38.88], [4.21, -12.56, 38.62], [-2.99, -5.22, 38.01], [0.71, -2.7, 37.9], [-1.46, -7.73, 37.9], [-1.4, -5.93, 36.99], [1.03, -0.84, 37.09], [5.23, -11.84, 36.99], [-1.79, -9.59, 37.09], [-1.18, -4.03, 36.23], [-4.8, -6.39, 36.23], [-3.32, -8.89, 36.05], [-0.05, -1.55, 35.47], [-2.23, -6.38, 35.26], [6.06, -11.38, 35.26], [1.51, -2.23, 34.42], [-1.94, -4.52, 34.45], [-2.26, -8.19, 34.42], [-4.06, -5.9, 34.46], [-4.11, -7.72, 33.65], [3.34, -2.72, 33.71], [4.2, -12.55, 33.39], [-2.99, -5.21, 32.82], [0.65, -2.72, 32.7], [-1.45, -7.69, 32.68], [-1.43, -5.9, 31.79], [0.92, -0.85, 31.89], [5.3, -11.83, 31.78], [-1.67, -9.63, 32.0], [-1.13, -4.06, 30.89], [-4.86, -6.37, 31.04], [-3.35, -8.96, 31.23], [-0.03, -1.57, 30.13], [-2.18, -6.36, 29.98], [6.1, -11.43, 29.99], [1.39, -2.34, 28.88], [-1.87, -4.47, 29.07], [-2.46, -8.3, 29.79], [-4.25, -5.99, 29.15], [-4.01, -7.79, 28.67], [3.38, -2.62, 28.8], [-0.22, -5.21, 28.04]], "relaxed_positions_A": [[5.87, -10.29, 7.38], [7.83, -8.13, 8.25], [3.95, -8.05, 8.2], [3.91, -14.16, 9.28], [-1.95, -6.76, 9.32], [-3.94, -4.99, 9.98], [0.01, -5.05, 10.02], [-1.92, -2.72, 10.72], [3.89, -10.04, 10.7], [0.01, -0.38, 11.7], [5.88, -7.72, 11.71], [-3.93, -6.02, 12.51], [0.0, -6.03, 12.51], [-1.96, -4.43, 13.41], [3.93, -11.77, 13.41], [0.0, -2.1, 14.19], [5.89, -9.44, 14.19], [-3.93, -7.12, 14.98], [0.0, -7.12, 14.98], [-1.96, -5.51, 15.87], [3.93, -12.85, 15.87], [0.0, -3.9, 16.77], [5.89, -11.24, 16.77], [3.93, -8.92, 17.56], [7.86, -8.92, 17.56], [-1.96, -6.59, 18.34], [3.93, -13.93, 18.34], [0.0, -4.98, 19.24], [-3.93, -4.98, 19.24], [3.93, -10.72, 20.13], [-1.96, -3.38, 20.13], [5.89, -8.39, 20.92], [0.0, -1.05, 20.92], [0.0, -6.07, 21.7], [-3.93, -6.07, 21.7], [3.94, -11.83, 22.61], [-1.96, -4.43, 22.57], [5.9, -10.22, 23.67], [-0.03, -2.93, 23.55], [7.92, -7.99, 24.72], [3.9, -7.95, 23.94], [3.95, -12.92, 25.07], [-1.97, -5.6, 24.9], [5.91, -11.56, 26.09], [0.0, -4.25, 26.08], [-1.92, -2.54, 27.37], [3.88, -10.11, 27.58], [-1.68, -7.38, 27.08], [3.9, -2.95, 7.38], [-0.03, -8.13, 8.25], [-3.9, -8.05, 8.2], [1.95, -6.82, 9.28], [5.91, -6.76, 9.32], [3.91, -4.99, 9.98], [1.98, -12.39, 10.02], [0.04, -10.06, 10.72], [1.92, -2.7, 10.7], [1.97, -7.72, 11.7], [-1.97, -7.72, 11.71], [3.93, -6.02, 12.51], [7.86, -6.03, 12.51], [5.89, -4.43, 13.41], [1.96, -4.43, 13.41], [1.96, -9.44, 14.19], [-1.96, -9.44, 14.19], [3.93, -7.12, 14.98], [7.86, -7.12, 14.98], [5.89, -5.51, 15.87], [1.96, -5.51, 15.87], [1.96, -11.24, 16.77], [3.93, -3.9, 16.77], [1.96, -1.58, 17.56], [0.0, -8.92, 17.56], [5.89, -6.59, 18.34], [1.96, -6.59, 18.34], [1.96, -12.32, 19.24], [3.93, -4.98, 19.24], [1.96, -3.38, 20.13], [0.0, -10.72, 20.13], [-1.96, -8.39, 20.92], [1.96, -8.39, 20.92], [7.86, -6.07, 21.7], [3.93, -6.07, 21.7], [1.96, -4.46, 22.65], [5.88, -4.46, 22.59], [-1.97, -10.23, 23.6], [1.98, -10.24, 23.5], [0.08, -7.93, 24.21], [-4.02, -7.91, 24.22], [2.04, -5.67, 25.14], [5.82, -5.61, 24.95], [3.94, -3.95, 26.18], [1.89, -11.5, 25.93], [0.11, -9.76, 26.75], [1.67, -2.44, 26.57], [4.23, -7.3, 26.79], [-0.72, -8.91, 40.59], [2.96, -6.4, 40.37], [1.51, -4.08, 40.38], [0.69, -9.66, 39.68], [3.25, -4.58, 39.51], [3.12, -8.16, 39.68], [1.22, -5.9, 39.52], [1.2, -7.77, 38.85], [2.61, -10.05, 38.85], [-0.39, -5.24, 38.6], [2.23, -5.24, 37.98], [0.04, -10.06, 37.87], [3.76, -7.76, 37.87], [3.82, -5.96, 36.96], [0.36, -8.21, 37.06], [0.64, -4.52, 36.96], [3.44, -9.61, 37.06], [4.04, -4.06, 36.21], [0.42, -6.42, 36.21], [1.9, -8.91, 36.02], [-0.72, -8.91, 35.44], [3.0, -6.41, 35.23], [1.46, -4.07, 35.23], [0.84, -9.6, 34.39], [3.29, -4.55, 34.42], [2.96, -8.22, 34.39], [1.17, -5.93, 34.43], [1.14, -7.73, 33.63], [2.67, -10.08, 33.62], [-0.39, -5.24, 33.4], [2.23, -5.24, 32.81], [0.09, -10.09, 32.65], [3.75, -7.77, 32.63], [3.77, -5.97, 31.79], [0.39, -8.2, 31.85], [0.7, -4.55, 31.76], [3.47, -9.65, 31.83], [4.07, -4.11, 31.1], [0.4, -6.39, 30.99], [1.86, -8.94, 30.85], [-0.68, -8.85, 30.31], [2.96, -6.45, 30.04], [1.48, -4.09, 30.01], [0.73, -9.56, 29.13], [3.39, -4.53, 29.31], [2.96, -8.43, 29.32], [1.11, -5.98, 29.15], [1.33, -7.72, 28.44], [1.54, -12.5, 27.71], [4.61, -5.17, 28.05], [4.52, -8.91, 40.59], [8.2, -6.4, 40.37], [0.85, -11.42, 40.38], [5.93, -9.66, 39.68], [2.59, -11.92, 39.51], [8.35, -8.16, 39.68], [6.45, -5.9, 39.52], [6.44, -7.77, 38.85], [-1.98, -2.71, 38.85], [4.85, -5.24, 38.6], [1.58, -12.58, 37.98], [5.28, -10.06, 37.87], [9.0, -7.76, 37.87], [3.17, -13.3, 36.96], [5.6, -8.21, 37.06], [5.87, -4.52, 36.96], [-1.14, -2.27, 37.06], [3.39, -11.4, 36.21], [5.66, -6.42, 36.21], [7.14, -8.91, 36.02], [4.52, -8.91, 35.44], [8.24, -6.41, 35.23], [0.81, -11.41, 35.23], [6.08, -9.6, 34.39], [2.63, -11.89, 34.42], [8.2, -8.22, 34.39], [6.41, -5.93, 34.43], [6.37, -7.73, 33.61], [-1.93, -2.73, 33.58], [4.86, -5.25, 33.41], [1.58, -12.57, 32.8], [5.3, -10.07, 32.65], [8.94, -7.75, 32.58], [3.09, -13.27, 31.75], [5.6, -8.17, 31.82], [5.94, -4.56, 31.78], [-1.14, -2.3, 31.75], [3.45, -11.42, 30.99], [5.58, -6.37, 30.97], [7.1, -8.89, 30.78], [4.54, -8.91, 30.31], [8.05, -6.33, 30.03], [0.76, -11.36, 29.96], [6.05, -9.6, 29.15], [2.7, -11.82, 29.15], [8.12, -8.18, 29.24], [6.28, -5.88, 29.02], [6.2, -7.68, 28.52], [-3.1, -5.25, 27.74], [4.09, -12.88, 28.46], [-0.06, -1.57, 40.59], [-2.28, -6.4, 40.37], [6.09, -11.42, 40.38], [1.34, -2.32, 39.68], [-1.99, -4.58, 39.51], [-2.12, -8.16, 39.68], [-4.02, -5.9, 39.52], [-4.04, -7.77, 38.85], [3.26, -2.71, 38.85], [4.2, -12.58, 38.6], [-3.01, -5.24, 37.98], [0.7, -2.72, 37.87], [-1.47, -7.76, 37.87], [-1.41, -5.96, 36.96], [1.02, -0.87, 37.06], [5.22, -11.86, 36.96], [-1.8, -9.61, 37.06], [-1.2, -4.06, 36.21], [-4.82, -6.42, 36.21], [-3.33, -8.91, 36.02], [-0.06, -1.57, 35.44], [-2.24, -6.41, 35.23], [6.04, -11.41, 35.23], [1.5, -2.26, 34.39], [-1.95, -4.55, 34.42], [-2.28, -8.22, 34.39], [-4.07, -5.93, 34.43], [-4.11, -7.75, 33.6], [3.32, -2.73, 33.64], [4.19, -12.59, 33.39], [-3.0, -5.24, 32.8], [0.64, -2.75, 32.66], [-1.47, -7.74, 32.61], [-1.45, -5.92, 31.75], [0.93, -0.89, 31.84], [5.29, -11.86, 31.77], [-1.74, -9.64, 31.89], [-1.13, -4.09, 30.9], [-4.88, -6.41, 31.04], [-3.43, -9.06, 31.0], [-0.09, -1.57, 30.12], [-2.19, -6.38, 29.96], [6.1, -11.45, 30.01], [1.51, -2.28, 29.02], [-1.89, -4.44, 29.03], [-2.4, -8.34, 29.61], [-4.19, -5.99, 29.17], [-4.01, -7.76, 28.61], [3.48, -2.74, 28.67], [-0.23, -5.21, 28.04]], "largest_force_eV_per_A": 0.104}, "notes_on_the_results": {"warnings": ["KLuS₂'s bare levels, and so the dipole, are those of its partly filled plane, and may be far from a real surface's. So may the line-up, where the crystals hardly bond.", "The joined cell has rearranged, moving an atom of K in KLuS₂ by 1.9 Å and an atom of O in Ti₂O₃ by 2.8 Å, and another search could end elsewhere.", "Relaxation hadn't settled in the joined cell (0.10 eV/Å)."]}, "run_times": ["structure search with the learned potential PET-MAD and D3 (246 atoms): 923 s on 16 vCPUs (AMD EPYC).", "r²SCAN+rVV10 potentials and edges of a bulk crystal in our DFT code (4 atoms): 3 s on 16 vCPUs (AMD EPYC).", "HSE06 band edges of a bulk crystal in our DFT code (4 atoms): 24 s on 16 vCPUs (AMD EPYC).", "r²SCAN+rVV10 relaxation of a slab in our DFT code, 4 runs (96 to 246 atoms): 446 to 14,035 s each on 16 vCPUs (Intel Xeon).", "r²SCAN+rVV10 single point of a slab in our DFT code (246 atoms): 3,827 s on 60 vCPUs (Intel Xeon).", "r²SCAN+rVV10 single point of a slab in our DFT code (96 atoms): 904 s on 16 vCPUs (Intel Xeon).", "r²SCAN+rVV10 relaxation of a slab in our DFT code (150 atoms): 403 s on 16 vCPUs (Intel Xeon).", "r²SCAN+rVV10 single point of a slab in our DFT code (150 atoms): 206 s on 16 vCPUs (Intel Xeon)."]}